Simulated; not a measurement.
{"formula": "Y2GeAt2", "space_group": "R-3m", "property": "Bader charges", "method": {"name": "r²SCAN+rVV10, with Bader's analysis of the density", "program": "our DFT code", "known_error": "In our tests on over 100 crystals, our DFT code's and VASP's mean charges of an element differed by 0.01 e in the median, and by about 0.3 e at most, in perchlorates, where our DFT code's match a calculation with all the electrons."}, "notes": ["A Bader charge is not an oxidation state: in a salt it's usually smaller, and in an alloy it also counts how the atoms share the space.", "Our own script averages the atoms' charges, and gives any maximum of the density on a bond between two like atoms of a non-metal or metalloid to those atoms.", "The values leave out spin–orbit coupling.", "The remaining notes are on the crystal's structure and ground state.", "Nearly all the compounds of At from which the hull is built are copies of like elements' compounds, so a missing competing phase is likelier than usual.", "Spin–orbit coupling, left out unless a result names it, is strong in At. In our r²SCAN tests it raised four astatides' formation energies by 0.2 eV per At atom, lowered KAtF₄'s by as much, and narrowed the astatides' gaps by up to 0.9 eV.", "With spin–orbit coupling a gap in r²SCAN+rVV10 is usually too narrow, so it needn't be nearer the real one than the gap without."], "caution": "The crystal's structure or ground state is in some doubt; see the notes after the results.", "structure": {"cell": {"a": 4.255, "c": 32.392}, "sites": [["Y", "6c", 0, 0, 0.3807], ["Ge", "3a", 0, 0, 0], ["At", "6c", 0, 0, 0.2207]], "relaxed_in": "r²SCAN+rVV10", "starting_structure": "a guess, made by putting other elements into another crystal's structure, with its cell estimated from like compounds, by learned potentials and a fit to DFT's volumes"}, "values": {"mean_charges_e": {"Y": 1.76, "Ge": -2.15, "At": -0.69}, "mean_basin_volumes_Å3": {"Y": 16.8, "Ge": 36.7, "At": 49.5}}, "ground_state": {"method": "r²SCAN+rVV10", "program": "our DFT code", "energy_above_hull_meV_per_atom": 0, "magnetic_order": "none"}, "notes_on_the_results": {"notes": ["The remaining notes are on the crystal's structure and ground state.", "In r²SCAN+rVV10, a gap as narrow as this crystal's is often half the real one, or less.", "Spin–orbit coupling takes the ground state's density of states at the Fermi level from 0.00 to 0.03 per eV per atom."]}, "run_times": {"this_property": ["Our DFT code, r²SCAN+rVV10 single point with Bader charges (5 atoms, 338 k-points): 29 s on 4 vCPUs (Intel Xeon)."]}}